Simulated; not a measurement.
{"formula": "Y2CuIn", "space_group": "P4/mmm", "property": "plasma frequency and Fermi velocity", "method": {"name": "r²SCAN", "program": "The DFT code and BoltzTraP2 26.3.1", "known_error": "In our tests on 28 metals, its plasma frequencies missed the measured ones by 13% in the median and were mostly too high, most of all in the magnets Fe and FeSn, at 1.7 and 2.6 times the measured."}, "notes": ["BoltzTraP2 interpolated the bands from 495 irreducible k-points. The sums over the Fermi surface are at 300 K, without spin–orbit coupling. The plasma frequency is Drude's, unscreened. All electrons are taken to have one mean free path λ, which isn't calculated. Correlations that make electrons heavier are left out."], "values": {"plasma_frequency_eV": 3.97, "rms_fermi_velocity_1e5_m_per_s": 4.86, "resistivity_times_mean_free_path_1e-16_ohm_m2": 15.7, "lowest_plasma_frequency_eV": 3.77, "highest_plasma_frequency_eV": 4.07, "resistivity_times_mean_free_path_along_best_axis_1e-16_ohm_m2": 15.0, "resistivity_times_mean_free_path_along_worst_axis_1e-16_ohm_m2": 17.2}, "structure": {"cell": {"a": 3.544, "c": 7.546}, "sites": [["Y", "2g", 0, 0, 0.2232], ["Cu", "1c", 0.5, 0.5, 0], ["In", "1d", 0.5, 0.5, 0.5]], "relaxed_in": "r²SCAN", "starting_structure": "a guess, made by putting other elements into a known structure and scaling its cell"}, "ground_state": {"method": "r²SCAN", "program": "dft", "energy_above_hull_meV_per_atom": 46, "magnetic_order": "none"}, "notes_on_the_results": {"notes": ["The plasma frequency is 4.07 eV in the ab plane and 3.77 along c, with a root mean square of 3.97. On their own k-mesh, these sums have 0.60 states per eV and atom at the Fermi level.", "The resistivity times λ is 15.0 × 10⁻¹⁶ Ω m² in the ab plane and 17.2 along c, with a harmonic mean of 15.7."]}, "run_times": {"this_property": ["r²SCAN single point with band energies, 5 runs (4 atoms, 486 k-points): from 11 s (bands at 84 k-points) to 19 s (bands at 320 k-points) on 4 vCPUs (AMD EPYC), summing to 77 s.", "BoltzTraP2, band interpolation and Boltzmann transport, 3 runs (4 atoms, 4 bands): from 6 s (196 irreducible k-points) to 9 s (495 irreducible k-points) on 4 vCPUs (AMD EPYC), summing to 23 s.", "Together these used 6.7 vCPU-minutes."]}}